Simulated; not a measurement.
{"series": "The size of Be on a site of Al in crystals with a gap, at the charge 0", "what_changes": "the host", "about": "These values are gathered from the members' own records, and the series may have further members that aren't given here. A pair of members is compared in the methods that have both. The methods disagree on it if two put it in opposite orders, each by more than any stated margin, and it's otherwise too close to tell if one is within that margin. Signs are counted likewise. A percentage is null where the mean size is within the margin. Agreement between methods doesn't show that they're right.", "quantities": [{"quantity": "the relaxation volume, in Å³", "methods_and_checks": ["Plane-wave PAW DFT, from supercells' stresses, with each method on its own lattice. Against measurements, and as a share of their mean size, HSE06 missed the volumes of 12 dopants in Si, Ge, GaAs and diamond by 20% on average, the pressure shifts of 16 levels in Si, Ge, GaAs and InP by 19%, and the traceless dipoles of 6 defects in Si and diamond by 26%, with every clear sign right. Most of those levels' shifts are largely the band's own. No other host was checked, and so no oxide or nitride."], "members": [{"member": "wurtzite AlN", "HSE06": -1.9, "DD-r²SCAN": -1.7, "r²SCAN": -2.0}, {"member": "α-Al2O3", "HSE06": 0.4, "DD-r²SCAN": 0.6, "r²SCAN": 0.1}], "agreement": {"margin": 0.7, "all methods": {"on_each_member's_sign": {"agree": 1, "disagree": 0, "too_close_to_tell": 1}, "on_each_pair's_order": {"agree": 1, "disagree": 0}}, "DD-r²SCAN against HSE06": {"on_each_member's_sign": {"agree": 1, "disagree": 0, "too_close_to_tell": 1}, "on_each_pair's_order": {"agree": 1, "disagree": 0}, "mean_difference": 0.2, "mean_absolute_difference_as_percent_of_the_mean_size": 17.4, "mean_absolute_difference_in_changes_between_members_as_percent_of_their_mean_size": 0.0}, "r²SCAN against HSE06": {"on_each_member's_sign": {"agree": 1, "disagree": 0, "too_close_to_tell": 1}, "on_each_pair's_order": {"agree": 1, "disagree": 0}, "mean_difference": -0.2, "mean_absolute_difference_as_percent_of_the_mean_size": 17.4, "mean_absolute_difference_in_changes_between_members_as_percent_of_their_mean_size": 8.7}}}]}